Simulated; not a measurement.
{"material": "P-3m1 SiTe₂(01-11) on Pm-3m SrTiO₃(100)", "family": "metals on semiconductors and insulators", "design": {"substrate": "SrTiO3", "film": "SiTe2", "fit": 1}, "method": "One abrupt interface between two stoichiometric slabs in vacuum, at 0 K, with the film strained to the substrate. Indices are on the axes of each space group's standard setting. Each crystal was relaxed beforehand in r²SCAN+rVV10 in VASP. The learned potential PET-MAD ranked its faces and endings, and with D3 chose the arrangement, and but for magnetic metals and some other magnets set the film's thinning and inner displacements and each slab's far face, which DFT holds as they are. r²SCAN+rVV10 in our DFT code (PAW, 480 eV, dipole correction) relaxed up to 6 Å on each side of the interface, and the same atoms of each slab alone, for up to three pairs of endings. The values are those of the pair with the highest work of separation less the cost of its two cuts, which is the potential's less what the bare slabs gain in DFT. Band edges are those of the unstrained bulk crystals in HSE06, plus any spin–orbit shift from r²SCAN in VASP, lined up by the atoms' potentials in each slab's middle, and followed to the interface along any field there.", "check_against_measurements": {"summary": "The barriers were compared with published measurements on 249 pairs, whatever face was measured and with a pair's two barriers related by its measured gap, and were 0.45 eV off for electrons and 0.53 for holes (root mean square), with the largest misses on wide gaps. Their differences between two substrates under one metal beat predicting none, though for electrons only narrowly without the gaps of over 5 eV, but those between two metals on one substrate didn't: they were 0.44 eV off against 0.38, though 70% of those measured at 0.2 eV or more had the right sign. The works were compared with those of 62 pairs, mostly from liquid drops on ceramics or glass and then raised by 28% (the median by which the solid metals' calculated surface energies exceed their liquids' measured surface tensions), and were 0.76 J/m² too high on average, most of all on nitrides, SiC and diamond, and their differences were worse than predicting none (1.04 against 0.54 J/m²). The dipole is unchecked. Where two metals' barriers were calculated to differ by 0.65 eV or more, the measured difference was typically a third of that, so a ranking of metals is the calculation's, and may not hold in real contacts. The 25 electron barriers that were calculated at 0.6 eV or less, with 1.5 eV or more for holes, were 0.5 eV too low on average. About a fifth of the library was added after this comparison: most of its magnets, ordered alloys and semimetals, every crystal of over 24 atoms, and those with Pr, Nd or a noble gas. Eleven electron barriers with those metals, seven of them Cr's, were then 0.77 eV off, or 0.43 without Cr on BN, which was 2.2 eV too low. Three more were stopped unfinished.", "properties": {"electron barrier": {"bar": "missed, with an error in a change of substrate of 0.63 eV, against a bar of 0.40 and 1.31 for predicting no change", "least_change_taken_as_resolved": "0.65 eV"}, "hole barrier": {"bar": "missed, with an error in a change of substrate of 0.80 eV, against a bar of 0.40 and 1.71 for predicting no change", "least_change_taken_as_resolved": "0.8 eV"}}, "failed": {"a barrier's change between two metals on one substrate": "an error of 0.44 eV, against a bar of 0.40 and 0.38 for predicting no change", "work of separation": "an error in a change of 1.04 J/m², against a bar of 0.45 and 0.54 for predicting no change"}}, "known_limit": "Against measurements of liquid metals on crystals with a gap, this method's works of separation did worse than predicting no change. They are those of ideal, clean faces, and can be many times the measured ones, above all on diamond, SiC and nitrides.", "warnings": ["Nothing tests how far the two crystals would react in time, or whether this interface could be grown. Other faces, endings or oxygen contents can give very different values."], "caution": "Some of these results are doubtful; see the notes after them.", "substrate": {"formula": "SrTiO3", "space_group": "Pm-3m", "lattice_lengths_A": [3.902, 3.902, 3.902], "face": "(100)", "cells_in_the_ending": 1, "outer_planes_before_relaxing": "TiO₂, SrO at 2.0 Å", "on_the_relaxed_bare_face": "each element's outermost atom lies at a depth of 0.0 Å for O, 0.1 Å for Ti and 1.8 Å for Sr", "hse06_gap_eV": 3.34, "r2scan_rvv10_gap_without_spin_orbit_coupling_eV": 2.27, "spin_orbit_coupling_included": true, "bare_ionisation_energy_eV": 7.16, "bare_electron_affinity_eV": 3.82}, "film": {"formula": "SiTe2", "space_group": "P-3m1", "lattice_lengths_A": [3.786, 3.786, 6.783], "face": "(01-11)", "cells_in_the_ending": 1, "outer_planes_before_relaxing": "SiTe, Te at 0.6 Å, SiTe at 3.1 Å", "on_the_relaxed_bare_face": "each element's outermost atom lies at a depth of 0.0 Å for Te and 0.9 Å for Si", "note": "The lattice lengths are the unstrained crystal's, and the bare levels the strained film's.", "bare_work_function_eV": 4.19}, "fit": "2 cells of SiTe₂(01-11) on 4 of SrTiO₃(100), with [2-1-10] along [010], in 60.9 Å² and 124 atoms; the film is strained by +3.6% and +3.1% in the plane and −2.4% along its normal", "values": {"electron_barrier_eV": 0.92, "hole_barrier_eV": 2.41, "work_of_separation_J_per_m2": 0.46, "shortest_distance_across_A": 3.03, "interface_dipole_eV": -0.56}, "standard_errors": {}, "definitions": {"electron_barrier_eV": "The substrate's conduction edge less the Fermi level.", "hole_barrier_eV": "The Fermi level less the substrate's valence edge.", "work_of_separation_J_per_m2": "The energy to part the interface into two relaxed slabs, with the film still strained.", "shortest_distance_across_A": "The shortest distance between an atom of the substrate and one of the film.", "interface_dipole_eV": "How far joining raises the film's levels against the substrate's, from where a common vacuum level puts them."}, "search": ["the learned potential PET-MAD, with D3's dispersion, relaxed 32 placings of 2 pairs of endings, and has a work of separation of 0.48 J/m² for this one", "SrTiO₃ ends, before relaxing and in one cell of its face, in TiO₂, SrO at 2.0 Å", "SiTe₂ ends, before relaxing and in one cell of its face, in SiTe, Te at 0.6 Å, SiTe at 3.1 Å"], "other_endings": ["in the same DFT with SrTiO₃ ending in SrO, TiO₂ at 2.0 Å, which ranks 0.04 J/m² behind: electron barrier 2.11 eV, hole barrier 1.23 eV, dipole +0.81 eV and work of separation 0.43 J/m², with a bare ionisation energy of 4.60 eV for SrTiO₃ and Te–O nearest across (its joined cell's furthest atom, of Te, moved 1.80 Å; less sure, for a field in a slab, a rearranged joined cell, a rearranged bare slab and a slab that may have changed form)"], "bonding": "shortest distance across 3.03 Å (Te–Ti, the film's atom first); contacts within 1.17 times their covalent radii and 0.7 Å of both atoms' shortest: Te–Ti 6.6 per nm² at 3.03–3.45 Å", "structure": {"cell_A": [[3.902, 0.0, 0.0], [0.0, 15.608, 0.0], [0.0, 0.0, 44.8]], "symbols": "Sr O Ti O O Sr O Ti O O Sr O Ti O O Sr O Ti O O Sr O Ti O O Sr O Ti O O Sr O Ti O O Sr O Ti O O Sr O Ti O O Sr O Ti O O Sr O Ti O O Sr O Ti O O Sr O Ti O O Sr O Ti O O Sr O Ti O O Sr O Ti O O Sr O Ti O O Sr O Ti O O Sr O Ti O O Sr O Ti O O Te Si Te Te Si Te Te Si Te Te Si Te Te Si Te Te Si Te Te Si Te Te Si Te", "substrate_atoms": 100, "positions_from_the_learned_potential_A": [[0.0, 0.0, 7.28], [1.95, 1.95, 7.07], [1.95, 1.95, 8.97], [3.9, 1.95, 9.02], [1.95, 15.61, 9.02], [0.0, 0.0, 11.03], [1.95, 1.95, 10.98], [1.95, 1.95, 12.92], [0.0, 1.95, 12.92], [1.95, 0.0, 12.92], [0.0, 0.0, 14.87], [1.95, 1.95, 14.87], [1.95, 1.95, 16.82], [0.0, 1.95, 16.82], [1.95, 0.0, 16.82], [0.0, 0.0, 18.77], [1.95, 1.95, 18.77], [1.94, 1.91, 20.69], [0.0, 1.97, 20.71], [1.95, 0.02, 20.71], [0.02, 15.56, 22.76], [1.94, 1.98, 22.65], [2.0, 1.88, 24.5], [3.88, 2.0, 24.57], [1.92, 0.06, 24.59], [0.0, 3.9, 7.28], [1.95, 5.85, 7.07], [1.95, 5.85, 8.97], [3.9, 5.85, 9.02], [1.95, 3.9, 9.02], [0.0, 3.9, 11.03], [1.95, 5.85, 10.98], [1.95, 5.85, 12.92], [0.0, 5.85, 12.92], [1.95, 3.9, 12.92], [0.0, 3.9, 14.87], [1.95, 5.85, 14.87], [1.95, 5.85, 16.82], [0.0, 5.85, 16.82], [1.95, 3.9, 16.82], [0.0, 3.9, 18.77], [1.95, 5.85, 18.77], [1.92, 5.82, 20.71], [0.02, 5.88, 20.71], [1.96, 3.92, 20.71], [3.89, 3.87, 22.74], [1.98, 5.88, 22.66], [1.89, 5.77, 24.54], [0.06, 5.89, 24.56], [1.96, 3.94, 24.59], [0.0, 7.81, 7.28], [1.95, 9.75, 7.07], [1.95, 9.76, 8.97], [3.9, 9.75, 9.02], [1.95, 7.8, 9.02], [0.0, 7.8, 11.03], [1.95, 9.75, 10.98], [1.95, 9.76, 12.92], [0.0, 9.76, 12.92], [1.95, 7.8, 12.92], [0.0, 7.8, 14.87], [1.95, 9.76, 14.87], [1.95, 9.76, 16.82], [0.0, 9.76, 16.82], [1.95, 7.8, 16.82], [0.0, 7.8, 18.77], [1.95, 9.76, 18.77], [1.94, 9.72, 20.69], [0.01, 9.78, 20.71], [1.96, 7.83, 20.71], [3.88, 7.76, 22.75], [1.96, 9.77, 22.66], [1.91, 9.68, 24.5], [0.02, 9.8, 24.57], [1.98, 7.86, 24.59], [0.0, 11.71, 7.28], [1.95, 13.65, 7.07], [1.95, 13.66, 8.97], [3.9, 13.65, 9.02], [1.95, 11.7, 9.02], [0.0, 11.71, 11.03], [1.95, 13.66, 10.98], [1.95, 13.66, 12.92], [0.0, 13.66, 12.92], [1.95, 11.71, 12.92], [0.0, 11.71, 14.87], [1.95, 13.66, 14.87], [1.95, 13.66, 16.82], [0.0, 13.66, 16.82], [1.95, 11.71, 16.82], [0.0, 11.71, 18.77], [1.95, 13.66, 18.77], [1.97, 13.62, 20.71], [3.89, 13.68, 20.71], [1.95, 11.72, 20.71], [0.01, 11.68, 22.74], [1.92, 13.68, 22.66], [2.01, 13.57, 24.54], [3.85, 13.69, 24.56], [1.94, 11.74, 24.59], [1.0, 12.99, 37.73], [2.95, 14.26, 36.7], [2.94, 1.14, 37.02], [2.96, 14.22, 34.16], [2.94, 1.13, 34.26], [0.99, 2.84, 34.11], [2.65, 0.65, 30.95], [0.69, 2.06, 30.06], [3.4, 12.24, 30.82], [0.46, 2.28, 27.54], [0.39, 4.68, 28.31], [1.58, 13.94, 27.53], [2.95, 5.18, 37.73], [1.0, 6.46, 36.7], [0.99, 8.95, 37.02], [1.0, 6.42, 34.16], [0.99, 8.93, 34.26], [2.94, 10.64, 34.11], [1.28, 8.46, 30.95], [3.24, 9.87, 30.07], [0.51, 4.43, 30.82], [3.46, 10.09, 27.55], [3.52, 12.49, 28.31], [2.33, 6.13, 27.53]], "relaxed_positions_A": [[0.0, 0.0, 7.28], [1.95, 1.95, 7.07], [1.95, 1.95, 8.97], [3.9, 1.95, 9.02], [1.95, 15.61, 9.02], [0.0, 0.0, 11.03], [1.95, 1.95, 10.98], [1.95, 1.95, 12.92], [0.0, 1.95, 12.92], [1.95, 0.0, 12.92], [0.0, 0.0, 14.87], [1.95, 1.95, 14.87], [1.95, 1.95, 16.82], [0.0, 1.95, 16.82], [1.95, 0.0, 16.82], [0.0, 0.0, 18.77], [1.95, 1.95, 18.77], [1.95, 1.93, 20.69], [-0.0, 1.96, 20.71], [1.95, 0.01, 20.72], [0.02, 15.57, 22.76], [1.94, 1.97, 22.66], [1.99, 1.89, 24.5], [3.88, 1.99, 24.57], [1.93, 0.05, 24.59], [0.0, 3.9, 7.28], [1.95, 5.85, 7.07], [1.95, 5.85, 8.97], [3.9, 5.85, 9.02], [1.95, 3.9, 9.02], [0.0, 3.9, 11.03], [1.95, 5.85, 10.98], [1.95, 5.85, 12.92], [0.0, 5.85, 12.92], [1.95, 3.9, 12.92], [0.0, 3.9, 14.87], [1.95, 5.85, 14.87], [1.95, 5.85, 16.82], [0.0, 5.85, 16.82], [1.95, 3.9, 16.82], [0.0, 3.9, 18.77], [1.95, 5.85, 18.77], [1.93, 5.83, 20.71], [0.01, 5.86, 20.71], [1.96, 3.91, 20.71], [3.89, 3.88, 22.75], [1.99, 5.86, 22.67], [1.89, 5.77, 24.55], [0.06, 5.88, 24.57], [1.96, 3.93, 24.61], [0.0, 7.81, 7.28], [1.95, 9.75, 7.07], [1.95, 9.76, 8.97], [3.9, 9.75, 9.02], [1.95, 7.8, 9.02], [0.0, 7.8, 11.03], [1.95, 9.75, 10.98], [1.95, 9.76, 12.92], [0.0, 9.76, 12.92], [1.95, 7.8, 12.92], [0.0, 7.8, 14.87], [1.95, 9.76, 14.87], [1.95, 9.76, 16.82], [0.0, 9.76, 16.82], [1.95, 7.8, 16.82], [0.0, 7.8, 18.77], [1.95, 9.76, 18.77], [1.94, 9.73, 20.69], [0.01, 9.76, 20.71], [1.96, 7.81, 20.72], [3.88, 7.76, 22.76], [1.96, 9.78, 22.66], [1.91, 9.69, 24.5], [0.02, 9.8, 24.56], [1.98, 7.86, 24.59], [0.0, 11.71, 7.28], [1.95, 13.65, 7.07], [1.95, 13.66, 8.97], [3.9, 13.65, 9.02], [1.95, 11.7, 9.02], [0.0, 11.71, 11.03], [1.95, 13.66, 10.98], [1.95, 13.66, 12.92], [0.0, 13.66, 12.92], [1.95, 11.71, 12.92], [0.0, 11.71, 14.87], [1.95, 13.66, 14.87], [1.95, 13.66, 16.82], [0.0, 13.66, 16.82], [1.95, 11.71, 16.82], [0.0, 11.71, 18.77], [1.95, 13.66, 18.77], [1.97, 13.63, 20.71], [3.89, 13.67, 20.71], [1.95, 11.71, 20.71], [0.01, 11.69, 22.75], [1.92, 13.67, 22.67], [2.01, 13.58, 24.55], [3.85, 13.68, 24.57], [1.94, 11.74, 24.61], [0.99, 13.09, 37.71], [2.94, 14.37, 36.69], [2.93, 1.25, 37.0], [2.95, 14.33, 34.15], [2.94, 1.23, 34.24], [0.99, 2.95, 34.1], [2.64, 0.64, 30.97], [0.68, 2.05, 30.07], [3.38, 12.23, 30.86], [0.46, 2.29, 27.56], [0.4, 4.7, 28.34], [1.57, 13.95, 27.52], [2.94, 5.29, 37.71], [0.99, 6.57, 36.69], [0.98, 9.05, 37.0], [1.0, 6.52, 34.15], [0.99, 9.04, 34.24], [2.94, 10.75, 34.1], [1.28, 8.45, 30.97], [3.24, 9.86, 30.07], [0.53, 4.42, 30.86], [3.45, 10.1, 27.56], [3.51, 12.51, 28.34], [2.34, 6.14, 27.52]], "largest_force_eV_per_A": 0.058}, "notes_on_the_results": {"warnings": ["The joined cell has rearranged, moving an atom of Te in SiTe₂ by 1.6 Å, and another search could end elsewhere.", "Alone, the slab of SiTe₂ has rearranged, moving an atom of Te by 2.1 Å, much as in the joined cell. Its bare levels are that slab's, and the work is measured against it.", "In the joined cell, through much of the slab of SiTe₂, some distances between neighbours have changed by about 0.5 Å beyond any strain, so it may no longer have the structure that is named."]}, "run_times": ["structure search with the learned potential PET-MAD and D3 (124 atoms): 332 s on 16 vCPUs (AMD EPYC).", "r²SCAN+rVV10 potentials and edges of a bulk crystal in our DFT code (5 atoms): 4 s on 16 vCPUs (AMD EPYC).", "HSE06 band edges of a bulk crystal in our DFT code (5 atoms): 5 s on 16 vCPUs (Intel Xeon).", "r²SCAN+rVV10 relaxation of a slab in our DFT code, 5 runs (24 to 124 atoms): 60 to 1,795 s each on 16 vCPUs (AMD EPYC, Intel Xeon).", "r²SCAN+rVV10 single point of a slab in our DFT code, 5 runs (24 to 124 atoms): 33 to 413 s each on 16 vCPUs (Intel Xeon)."]}